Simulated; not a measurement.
{"material": "Fd-3m ZnGa₂O₄(100) on Fm-3m PbS(100)", "family": "junctions of semiconductors and insulators", "design": {"substrate": "PbS", "film": "ZnGa2O4", "fit": 1}, "method": "One abrupt interface between two stoichiometric slabs in vacuum, at 0 K, with the film strained to the substrate. Indices are on the axes of each space group's standard setting. Each crystal was relaxed beforehand in r²SCAN+rVV10 in VASP. The learned potential PET-MAD ranked its faces and endings, and with D3 chose the arrangement, and but for magnetic metals and some other magnets set the film's thinning and inner displacements and each slab's far face, which DFT holds as they are. r²SCAN+rVV10 in our DFT code (PAW, 480 eV, dipole correction) relaxed up to 6 Å on each side of the interface, and the same atoms of each slab alone, for up to three pairs of endings. The values are those of the pair with the highest work of separation less the cost of its two cuts, which is the potential's less what the bare slabs gain in DFT. That pair's bare film is then compared, by its shape, with a table, made once beforehand, of the substrates that this library's calculations relaxed for the same cut of its face. Here the most like of them lies clearly above the lowest in a cell that tiles this one, of those with no more paired anions. So the film is also started from that lowest slab, strained to fit, and relaxed and run in the same way as the search's. It ends 0.52 J/m² lower, so the work of separation, the film's bare levels and the dipole are that film's. The field that carries the film's band edges to the interface in the joined cell is still fitted with the search's own film. Band edges are those of the unstrained bulk crystals in HSE06, plus any spin–orbit shift, lined up by the atoms' potentials in each slab's middle, and followed to the interface along any field there. The spin–orbit shifts of PbS are HSE06's own, on that build. They're how far the whole zone's edges move, against the mean potential, when the coupling is turned on. The spin–orbit shifts of ZnGa₂O₄ are from r²SCAN in VASP. For ZnGa₂O₄, VASP's first run ended with a residual of over 0.02 in its density, so the shifts are a second's, which left the kinetic energy's density unmixed.", "check_against_measurements": {"summary": "The valence offsets were compared with published measurements on 103 pairs, whatever face was measured, and the conduction offsets on 40, many of them derived from measured gaps. They were 0.91 and 0.93 eV off (root mean square). Half of the valence offsets were within 0.38 eV, but 19 missed by over 1 eV, and the worst by 3.9 eV. Sorted afterwards, those with a face that is said to be made neutral by a partly filled plane, or with a warning of a field, did no better than predicting no change, and those with a gap of over 6 eV were about 1.2 eV off. The work and the dipole are unchecked. About a fifth of the library was added after this comparison: most of its magnets, ordered alloys and semimetals, every crystal of over 24 atoms, and those with Pr, Nd or a noble gas.", "properties": {"valence offset": {"bar": "missed, with a mean error in a change of 0.92 eV, against a bar of 0.35 and 1.76 for predicting no change", "least_change_taken_as_resolved": "0.95 eV"}, "conduction offset": {"bar": "missed, with a mean error in a change of 0.70 eV, against a bar of 0.35 and 1.42 for predicting no change", "least_change_taken_as_resolved": "0.95 eV"}}}, "known_limit": "Our DFT code often warns that a k-mesh, which is shifted off Γ, lacks the crystal's symmetry. For 107 bulk crystals with that warning, the HSE06 gaps were within 0.1 eV of VASP's. Its effect on the slabs is untested.", "warnings": ["Nothing tests how far the two crystals would react in time, or whether this interface could be grown. Other faces, endings or oxygen contents can give very different values."], "caution": "Some of these results are doubtful; see the notes after them.", "substrate": {"formula": "PbS", "space_group": "Fm-3m", "lattice_lengths_A": [5.944, 5.944, 5.944], "face": "(100)", "cells_in_the_ending": 1, "outer_planes_before_relaxing": "PbS, PbS at 3.0 Å", "on_the_relaxed_bare_face": "each element's outermost atom lies at a depth of 0.0 Å for Pb and 0.0 Å for S", "hse06_gap_eV": 0.3, "r2scan_rvv10_gap_without_spin_orbit_coupling_eV": 0.59, "spin_orbit_coupling_included": true, "bare_ionisation_energy_eV": 4.41, "bare_electron_affinity_eV": 4.1}, "film": {"formula": "ZnGa2O4", "space_group": "Fd-3m", "lattice_lengths_A": [8.322, 8.322, 8.322], "face": "(100)", "cells_in_the_ending": 1, "outer_planes_before_relaxing": "GaO₂, Zn at 1.1 Å, Ga₂O₄ at 2.2 Å (the cut goes through a plane of Ga₂O₄, and leaves it partly filled, with GaO₂)", "on_the_relaxed_bare_face": "each element's outermost atom lies at a depth of 0.0 Å for O, 1.1 Å for Ga and 1.5 Å for Zn", "note": "The lattice lengths are the unstrained crystal's, and the bare levels the strained film's.", "hse06_gap_eV": 4.41, "r2scan_rvv10_gap_without_spin_orbit_coupling_eV": 3.2, "spin_orbit_coupling_included": true, "bare_ionisation_energy_eV": 8.9, "bare_electron_affinity_eV": 4.48}, "fit": "1 cell of ZnGa₂O₄(100) on 2 of PbS(100), with [01-1] along [001], in 35.3 Å² and 95 atoms; the film is strained by +1.0% and +1.0% in the plane and −1.2% along its normal", "values": {"valence_offset_eV": null, "conduction_offset_eV": null, "work_of_separation_J_per_m2": null, "shortest_distance_across_A": null, "interface_dipole_eV": null, "alignment": null}, "standard_errors": {}, "definitions": {"valence_offset_eV": "The film's valence edge less the substrate's.", "conduction_offset_eV": "The film's conduction edge less the substrate's.", "work_of_separation_J_per_m2": "The energy to part the interface into two relaxed slabs, with the film still strained.", "shortest_distance_across_A": "The shortest distance between an atom of the substrate and one of the film.", "interface_dipole_eV": "How far joining raises the film's levels against the substrate's, from where a common vacuum level puts them."}, "search": ["PbS ends, before relaxing and in one cell of its face, in PbS, PbS at 3.0 Å", "ZnGa₂O₄ ends, before relaxing and in one cell of its face, in GaO₂, Zn at 1.1 Å, Ga₂O₄ at 2.2 Å (the cut goes through a plane of Ga₂O₄, and leaves it partly filled, with GaO₂)"], "other_endings": null, "bonding": null, "structure": {"cell_A": [[4.203, 4.203, 0.0], [-4.203, 4.203, 0.0], [0.0, 0.0, 56.0]], "symbols": "Pb S Pb S Pb S Pb S Pb S Pb S Pb S Pb S Pb S Pb S Pb S Pb S Pb S Pb S Pb S Pb S O Ga O Zn O O Ga Ga O O Zn O O Ga Ga O O Zn O O Ga Ga O O Zn O O Ga Ga O O Zn O O Ga Ga O O Zn O O Ga Ga O O Zn O O Ga Ga O O Zn O O Ga Ga O O Zn O Ga O", "substrate_atoms": 32, "positions_from_the_learned_potential_A": [[-2.1, 6.31, 6.98], [0.01, 0.01, 7.03], [-4.2, 4.2, 9.8], [-2.1, 6.3, 9.76], [2.1, 2.1, 12.91], [0.0, 0.0, 12.91], [0.0, 0.0, 15.88], [2.1, 2.1, 15.88], [2.1, 2.1, 18.86], [0.0, 0.0, 18.86], [0.0, 0.0, 21.83], [-2.1, 6.3, 21.83], [-2.02, 6.31, 24.91], [-0.08, 0.11, 24.72], [-3.38, 4.14, 28.16], [-1.85, 6.42, 27.74], [-2.1, 2.1, 6.98], [0.01, 4.21, 7.03], [0.0, 4.2, 9.8], [-2.1, 2.1, 9.76], [-2.1, 2.1, 12.91], [0.0, 4.2, 12.91], [-0.0, 4.2, 15.88], [-2.1, 2.1, 15.88], [2.1, 6.3, 18.86], [-0.0, 4.2, 18.86], [-0.0, 4.2, 21.83], [-2.1, 2.1, 21.83], [-1.99, 2.12, 24.63], [-0.08, 4.1, 24.69], [1.02, 4.59, 27.83], [-1.07, 1.31, 29.38], [1.19, 6.28, 49.02], [-3.35, 3.7, 48.55], [0.61, 1.22, 48.65], [1.72, 5.25, 47.56], [-1.28, 5.75, 46.72], [-3.08, 3.81, 46.63], [0.99, 1.73, 46.85], [-1.15, 3.9, 46.42], [-1.03, 1.91, 46.53], [0.86, 3.76, 46.66], [-0.12, 6.86, 45.59], [-0.95, 3.71, 44.55], [0.91, 1.82, 44.72], [1.04, 3.77, 44.58], [-1.06, 1.69, 44.58], [3.01, 3.89, 44.51], [1.13, 5.76, 44.51], [-2.18, 4.89, 43.55], [-1.18, 1.58, 42.61], [1.13, 3.89, 42.61], [1.03, 5.89, 42.53], [3.13, 3.79, 42.53], [-0.97, 5.99, 42.45], [-3.28, 3.69, 42.45], [-0.03, 2.74, 41.5], [3.23, 3.68, 40.56], [0.93, 6.0, 40.56], [-3.18, 3.79, 40.48], [-1.08, 5.89, 40.48], [-1.18, 3.89, 40.39], [1.13, 1.58, 40.39], [2.07, 4.84, 39.45], [-1.18, 5.79, 38.5], [-3.07, 3.89, 38.5], [1.03, 1.68, 38.42], [-1.08, 3.79, 38.42], [-0.97, 1.79, 38.34], [0.92, 3.69, 38.34], [-0.03, 6.94, 37.39], [-0.97, 3.68, 36.44], [0.93, 1.79, 36.44], [1.02, 3.79, 36.36], [-1.08, 1.69, 36.36], [3.03, 3.89, 36.28], [1.13, 5.78, 36.28], [-2.17, 4.79, 35.36], [-1.19, 1.56, 34.38], [1.15, 3.9, 34.39], [1.03, 5.91, 34.31], [3.13, 3.78, 34.33], [-0.98, 5.98, 34.31], [-3.31, 3.68, 34.16], [0.08, 2.64, 33.35], [3.15, 3.61, 32.26], [0.81, 5.96, 32.32], [-3.29, 3.83, 32.12], [-1.15, 5.79, 32.43], [-1.13, 3.8, 32.25], [1.19, 1.53, 32.18], [1.83, 4.63, 31.24], [-2.8, 3.69, 30.25], [-1.01, 3.3, 30.44], [0.43, 4.23, 29.92]], "relaxed_positions_A": [[-2.1, 6.31, 6.98], [0.01, 0.01, 7.03], [-4.2, 4.2, 9.8], [-2.1, 6.3, 9.76], [2.1, 2.1, 12.91], [0.0, 0.0, 12.91], [0.0, 0.0, 15.88], [2.1, 2.1, 15.88], [2.1, 2.1, 18.86], [0.0, 0.0, 18.86], [0.0, 0.0, 21.83], [-2.1, 6.3, 21.83], [-2.01, 6.31, 24.87], [-0.09, 0.09, 24.77], [-3.35, 4.13, 28.04], [-1.81, 6.41, 27.78], [-2.1, 2.1, 6.98], [0.01, 4.21, 7.03], [0.0, 4.2, 9.8], [-2.1, 2.1, 9.76], [-2.1, 2.1, 12.91], [0.0, 4.2, 12.91], [0.0, 4.2, 15.88], [-2.1, 2.1, 15.88], [2.1, 6.3, 18.86], [0.0, 4.2, 18.86], [0.0, 4.2, 21.83], [-2.1, 2.1, 21.83], [-2.01, 2.12, 24.62], [-0.1, 4.11, 24.73], [1.03, 4.57, 27.73], [-1.04, 1.31, 29.33], [1.19, 6.26, 48.94], [-3.35, 3.69, 48.47], [0.61, 1.21, 48.57], [1.72, 5.24, 47.48], [-1.28, 5.74, 46.63], [-3.08, 3.8, 46.54], [0.99, 1.72, 46.77], [-1.15, 3.89, 46.34], [-1.03, 1.9, 46.45], [0.86, 3.74, 46.57], [-0.12, 6.84, 45.51], [-0.95, 3.69, 44.47], [0.91, 1.8, 44.64], [1.04, 3.75, 44.5], [-1.06, 1.67, 44.5], [3.01, 3.88, 44.43], [1.13, 5.75, 44.43], [-2.18, 4.88, 43.47], [-1.18, 1.57, 42.53], [1.13, 3.87, 42.53], [1.03, 5.87, 42.45], [3.13, 3.77, 42.45], [-0.97, 5.98, 42.37], [-3.28, 3.67, 42.37], [-0.03, 2.72, 41.42], [3.23, 3.67, 40.47], [0.92, 5.98, 40.48], [-3.18, 3.77, 40.39], [-1.08, 5.87, 40.39], [-1.18, 3.88, 40.31], [1.13, 1.57, 40.31], [2.07, 4.82, 39.37], [-1.18, 5.77, 38.42], [-3.07, 3.87, 38.42], [1.03, 1.67, 38.34], [-1.08, 3.77, 38.34], [-0.97, 1.77, 38.26], [0.92, 3.67, 38.26], [-0.03, 6.93, 37.31], [-0.97, 3.67, 36.36], [0.92, 1.78, 36.36], [1.02, 3.77, 36.28], [-1.08, 1.67, 36.28], [3.03, 3.88, 36.2], [1.13, 5.77, 36.2], [-2.17, 4.78, 35.26], [-1.18, 1.56, 34.31], [1.15, 3.88, 34.32], [1.04, 5.9, 34.22], [3.13, 3.77, 34.23], [-0.97, 5.97, 34.23], [-3.32, 3.66, 34.1], [0.07, 2.64, 33.25], [3.15, 3.61, 32.2], [0.82, 5.94, 32.25], [-3.29, 3.81, 32.02], [-1.15, 5.78, 32.34], [-1.13, 3.8, 32.17], [1.2, 1.51, 32.14], [1.84, 4.63, 31.12], [-2.81, 3.67, 30.19], [-1.01, 3.31, 30.34], [0.4, 4.29, 29.85]], "largest_force_eV_per_A": 0.051}, "notes_on_the_results": {"warnings": ["Spin–orbit coupling may close or invert PbS's gap, so its edges may be out by a few tenths of an eV.", "ZnGa₂O₄'s bare levels, and so the dipole, are those of its partly filled plane, and may be far from a real surface's. So may the line-up, where the crystals hardly bond.", "The joined cell has rearranged, moving an atom of S in PbS by 2.0 Å, and another search could end elsewhere.", "The crystals have begun to react or mix, and the values include that. These atoms have lost at least half of their shortest bonds to their own crystal, and are bonded to the other: 1 S of PbS (from Pb to Ga).", "Alone, the slab of ZnGa₂O₄ has rearranged, moving an atom of O by 2.9 Å. Its bare levels are that slab's, and the work is measured against it.", "The joined cell is the search's own, and wasn't started again from the lower bare film, so it may not be the lowest. A lower one would have a higher work, and could have another line-up and dipole.", "The comparison with measurements had each search's own bare slabs and joined cell, so it doesn't test a work that is found this way.", "The comparison with measurements had no search of the whole zone, and took every spin–orbit shift from r²SCAN, so it doesn't test how the edges of PbS are found here."], "why_null": "Values of valence_offset_eV, conduction_offset_eV, work_of_separation_J_per_m2, shortest_distance_across_A, interface_dipole_eV, alignment, other_endings and bonding that aren't known to be sound are left out."}, "run_times": ["structure search with the learned potential PET-MAD and D3 (95 atoms): 352 s on 16 vCPUs (AMD EPYC).", "r²SCAN+rVV10 potentials and edges of a bulk crystal in our DFT code, 2 runs (2 to 14 atoms): 4 to 5 s each on 16 vCPUs (AMD EPYC).", "HSE06 band edges of a bulk crystal in our DFT code, 2 runs (2 to 14 atoms): 8 to 18 s each on 16 vCPUs (AMD EPYC, Intel Xeon).", "r²SCAN+rVV10 relaxation of a slab in our DFT code, 5 runs (32 to 95 atoms): 35 to 523 s each on 16 vCPUs (AMD EPYC).", "r²SCAN+rVV10 single point of a slab in our DFT code, 5 runs (32 to 95 atoms): 25 to 187 s each on 16 vCPUs (AMD EPYC, Intel Xeon).", "r²SCAN+rVV10 relaxation of the film that starts from the table's slab in our DFT code (63 atoms): 90 s on 16 vCPUs (Intel Xeon).", "r²SCAN+rVV10 single point of the film that starts from the table's slab in our DFT code (63 atoms): 116 s on 16 vCPUs (Intel Xeon).", "HSE06 band edges of PbS, at listed points and over the zone, in our DFT code (2 atoms): 9 s on 16 vCPUs (AMD EPYC).", "HSE06 band edges of PbS over the zone, without and with spin–orbit coupling, each started from r²SCAN, in our DFT code (2 atoms): 54 s on 16 vCPUs (Intel Xeon).", "HSE06 band edges of ZnGa₂O₄, at listed points and over the zone, in our DFT code (14 atoms): 19 s on 16 vCPUs (AMD EPYC)."]}